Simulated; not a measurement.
{"title": "Electromigration barriers: the Al vacancy in Al3Ta", "crystal": {"formula": "Al3Ta", "structure": "D022", "space group": "I4/mmm (139)", "r²SCAN conventional cell's edges in Å, and its angles": [3.835, 3.835, 8.504, 90.0, 90.0, 90.0]}, "method": "Plane-wave PAW DFT in our DFT code, in a periodic cell of 108 sites, at the perfect crystal's lattice at 0 K, with no spin–orbit coupling or zero-point energy. The learned potential PET-MAD proposed the starting structures, and gives none of the values. Structures and vibrations are r²SCAN's, without spin, with 0.25 eV of Gaussian smearing and k-points about 0.25 Å⁻¹ apart. Energies are single points on an interpolated mesh that is three times as fine, extrapolated from 0.15 eV of smearing to none, each with a search for lower electronic and magnetic states at 0.39 Å⁻¹. PBEsol and RPBE take those structures, scaled to their own volumes of the crystal. The smooth cutoff's middle is 360 eV in r²SCAN and 360 eV in the others. Each energy is corrected to zero pressure, by r²SCAN's stress and bulk modulus.", "lab_check": "This method missed its lab check. The main method differed from the measured values of 12 energies of vacancies' formation and migration by 12% on average; 5 elements' activation energies of self-diffusion by 3% on average; 5 elements' diffusion coefficients at high temperatures by a factor of 6.9 on average (all too low); 7 tracers' activation energies in compounds by 27% on average (5 too high); and 4 tracers' diffusion coefficients in compounds by a factor of 110 on average (all too low). Those are in Al, Co, Cu, Mo, MoSi2, Ni2Si, Ni3Al, NiAl, TiAl and W, and we found no firm value for Ru, Rh or Ir. Only the compounds' tracers were outside our limits. Compounds were taken as exactly stoichiometric, though a slight excess of one element can move their energies by more than these misses.", "our_tests": "In r²SCAN, in five or six crystals of high symmetry, cells of over twice the size moved 24 single defects' formation energies by 2% on average (0.13 eV at most), and 10 vacancies' barriers by 2% (0.08 eV). One of those cells' 9 searches for an interstitial missed its lowest form, by 0.2 eV. Denser k-points moved such energies by under 1% on average, and prefactors by up to threefold. A second search, on another potential, repeated 20 of 20 defects' barriers, and VASP's single points differed on 13 by under 1% on average (0.04 eV at most). A search can still miss a lower form or route. ", "about": "As this defect travels it carries 1 Al atom the other way. A migration barrier is the highest saddle of the lowest route found on which the defect advances without end, over the lowest form that has the same atoms, which needn't lie on that route. How much it carries depends on its number too, so the activation energy adds its formation energy, with atoms taken from or given to the bulk. That is an effective energy at 300 °C, with the chemical potentials that the bulk's single defects set at the exact composition. Rates are from classical harmonic transition-state theory, with the forms in equilibrium with each other, and are poor for barriers under about 0.15 eV. All methods use r²SCAN's vibrations of all the free atoms, in which any mode under 1.0 THz counts as that, but for a saddle's unstable one. Diffusion is that of a walk on the listed hops. A hop with no prefactor of its own takes that of r²SCAN's limiting one, and a form with no vibrations of its own takes the entropy of r²SCAN's lowest. The walk's count of parallel paths can be threefold off. The temperatures stand for a working chip, an accelerated test and the hottest step in making its wiring, at zero pressure. The current's force isn't calculated here. Lengths are in Å, volumes in Å³, charges in e and moments in μB. Bader charges are rough, and are left out where the program found their basins unstable.", "search": {"about": "The potential tried hops of near atoms of either element into an empty site, and of two in a chain where one alone fell back. The defect had to stay within about 5 Å across, with at most three further misplaced atoms or empty sites. It sought no saddle over 7 eV. r²SCAN screened the likely hops by single points, and refined the lowest routes by climbing-image elastic bands.", "on the potential": {"forms": 10, "elastic bands": 18}, "in r²SCAN": {"single points": 6, "relaxations": 2, "elastic bands": 2}}, "effective formation energy of its lowest form, eV": {"r²SCAN": 1.68, "PBEsol": 1.6, "RPBE": 1.34, "spread": "0.34 eV, or 22% of their mean size"}, "supercell": [[-11.5058, 0.0, 0.0], [0.0, 11.5058, 0.0], [5.7529, -5.7529, -12.7565]], "perfect crystal, in r²SCAN": {"Al": {"mean Bader charge": 0.44, "mean Bader volume": 12.77}, "Ta": {"mean Bader charge": -1.31, "mean Bader volume": 24.3}}, "forms, with energies over each method's lowest": [{"form": 1, "energy, eV": {"r²SCAN": 0.0, "PBEsol": 0.0, "RPBE": 0.0}, "in r²SCAN": {"parts": [{"part": "Al vacancy", "site's multiplicity and symmetry": "2, 4/mmm", "neighbours": {"Ta": "4 at 2.75", "Al": "8 at 2.80"}, "neighbours in the perfect cell": {"Ta": "4 at 2.71", "Al": "8 at 2.86"}, "neighbours' mean Bader charges": {"Ta": -1.15, "Al": 0.33}}], "structure": {"elements, in order": "Al80Ta27", "positions": [[-1.9478, 7.6705, -6.3146], [-3.835, -1.9475, -6.3145], [-0.0309, 7.6698, -4.2524], [1.9178, 7.6704, -6.3746], [-0.0035, -1.9227, -6.3716], [-7.6398, 7.6712, -4.2525], [-5.7225, 7.6705, -6.3144], [-7.6671, -1.9225, -6.3718], [-5.749, 9.5846, -0.0354], [-3.8351, 9.5572, -2.1898], [-5.7477, -0.0033, -2.1324], [-3.8351, -0.0307, -4.252], [-1.9223, -0.0032, -6.3718], [-3.8352, 1.9176, -6.3749], [-1.9214, 9.5843, -0.0366], [-0.0032, 9.5834, -2.1324], [-1.9226, -0.0031, -2.1324], [-0.0018, -0.0013, -4.2523], [1.9176, -0.0013, -6.379], [-0.0012, 1.9178, -6.379], [-9.5882, 9.5878, -0.0048], [-7.6674, 9.5836, -2.1324], [-9.5884, -0.0011, -2.1251], [-7.6692, -0.0019, -4.2521], [-5.7479, -0.0031, -6.3719], [-7.6694, 1.9175, -6.3791], [-1.9211, 5.7564, -8.4685], [-0.0015, 5.7512, -10.6304], [-1.9171, -3.8354, -10.6226], [-5.7525, 1.9177, -0.0044], [-3.8352, 1.9179, -2.1297], [-5.7479, 3.8384, -2.1325], [-3.8358, 3.866, -4.2528], [-1.9225, 3.8386, -6.372], [-3.8355, 5.7829, -6.315], [1.9179, 5.7533, -8.4997], [3.8369, 5.7511, -10.6304], [1.9177, -3.8352, -10.6305], [-1.918, 1.9177, -0.0046], [-0.0013, 1.9178, -2.1252], [-1.9228, 3.8388, -2.1325], [-0.0018, 3.8376, -4.2519], [1.9177, 3.8366, -6.3789], [-0.0031, 5.7578, -6.3719], [-5.7492, 5.7563, -8.4691], [-3.8352, 5.7524, -10.6225], [-5.7532, -3.8352, -10.6225], [-9.5881, 1.9174, 0.0057], [-7.6692, 1.9175, -2.1252], [-9.5881, 3.8363, -2.125], [-7.6686, 3.837, -4.2525], [-5.748, 3.8382, -6.3722], [-7.6668, 5.7577, -6.3717], [-1.9212, -1.9214, -8.4688], [-0.0016, -1.9161, -10.6304], [-1.9157, -0.0016, -10.6305], [-5.7493, 5.7564, -0.0354], [-3.8354, 5.7835, -2.1904], [-5.7233, 7.6706, -2.1897], [1.9176, -1.9182, -8.4995], [3.8368, -1.9161, -10.6305], [1.9175, -0.0006, -10.6382], [-1.9212, 5.7563, -0.0351], [-0.0031, 5.7577, -2.1324], [-1.9471, 7.6703, -2.1895], [-5.7489, -1.9213, -8.4685], [-3.8351, -1.9173, -10.6226], [-5.7544, -0.0018, -10.6304], [-9.5881, 5.7533, -0.0048], [-7.6673, 5.7576, -2.1324], [-9.5882, 7.6706, -2.1296], [-1.9176, 1.9176, -8.4999], [-0.0002, 1.9176, -10.6383], [-1.9158, 3.837, -10.6306], [1.9177, 1.9174, -8.51], [3.8356, 1.9175, -10.6384], [1.9179, 3.8356, -10.6384], [-5.7525, 1.9174, -8.5001], [-3.8352, 1.9176, -10.6307], [-5.7547, 3.8368, -10.6308], [-3.835, -3.8355, -8.4864], [0.0012, -3.8354, -8.5044], [3.8344, -3.8352, -8.5044], [-5.78, -1.8898, -4.2521], [-3.835, 0.0011, -8.5045], [-1.89, -1.8904, -4.252], [0.0007, 0.0005, -8.508], [1.9171, -1.925, -4.2521], [3.8347, 0.0003, -8.5081], [-7.6711, 0.0006, 0.0038], [-5.7456, 1.9176, -4.2522], [-3.8352, 3.8339, -8.5049], [-3.8352, 0.0011, 0.0001], [-1.925, 1.918, -4.2522], [0.0009, 3.8346, -8.5081], [0.0005, 0.0006, 0.0039], [1.9176, 1.9179, -4.252], [3.8346, 3.8344, -8.5081], [-7.6712, 3.8346, 0.0038], [-5.7804, 5.7259, -4.2524], [-3.8353, 3.8341, -0.0002], [-1.8908, 5.7255, -4.2523], [0.0008, 3.8346, 0.0039], [1.918, 5.7603, -4.252], [-7.6715, 7.6706, -0.0001], [-3.8352, 7.6703, -0.0179], [0.001, 7.6703, 0.0]]}}}, {"form": 2, "energy, eV": {"r²SCAN": 0.52, "PBEsol": 0.45, "RPBE": 0.47}, "in r²SCAN": {"parts": [{"part": "Al vacancy", "site's multiplicity and symmetry": "4, -4m2"}]}}], "hops, with energies likewise": [{"hop": 1, "from form": 2, "to form": 2, "moves": ["Al goes 2.43 Å along about ⟨1-10⟩, from Al's site to Al's site"], "saddle, eV": {"r²SCAN": 1.19, "PBEsol": 1.03, "RPBE": 1.03}, "r²SCAN Vineyard prefactor from form 1, THz": 17.0}, {"hop": 2, "from form": 1, "to form": 2, "moves": ["Al goes 2.7 Å along about ⟨20-1⟩, from Al's site to Al's site"], "saddle, eV": {"r²SCAN": 1.37, "PBEsol": 1.26, "RPBE": 1.21}, "r²SCAN Vineyard prefactor from form 1, THz": 8.2}], "directions": {"in the basal plane": {"the hops in one period of r²SCAN's route, each in some orientation and sense": [1, 1], "limiting hop": {"r²SCAN": 1, "PBEsol": 1, "RPBE": 1}, "migration barrier, eV": {"r²SCAN": 1.19, "PBEsol": 1.03, "RPBE": 1.03, "spread": "0.15 eV, or 14% of their mean size"}, "form 1 isn't on this route, whose barrier from its own lowest form is, in eV": {"r²SCAN": 0.67, "PBEsol": 0.58, "RPBE": 0.56}, "activation energy, with its formation, eV": {"r²SCAN": 2.87, "PBEsol": 2.63, "RPBE": 2.37, "spread": "0.49 eV, or 19% of their mean size"}, "r²SCAN migration volume": 2.1, "rates": {"r²SCAN unstable mode, i THz": 3.8, "r²SCAN Vineyard prefactor from form 1, in the fixed cell, THz": 17.0, "prefactor with thermal expansion, as used, THz": 32.0, "log10 of the passages over one such saddle each way, per second, over the number of defects in the lowest form": {"100 °C": {"r²SCAN": -2.5, "PBEsol": -0.4, "RPBE": -0.4, "spread": 2.1}, "300 °C": {"r²SCAN": 3.1, "PBEsol": 4.4, "RPBE": 4.4, "spread": 1.3}, "400 °C": {"r²SCAN": 4.6, "PBEsol": 5.8, "RPBE": 5.8, "spread": 1.2}}}, "log10 of the defect's own diffusion coefficient at 300 °C, in cm²/s": {"r²SCAN": -11.8, "PBEsol": -10.4, "RPBE": -10.4}, "limiting saddle, in r²SCAN": {"moving atoms": [{"element": "Al", "off the straight line": 0.0, "neighbours": {"Ta": "2 at 2.61", "Al": "2 at 2.63, 4 at 2.92"}, "Bader charge": 0.81, "Bader volume": 13.2}], "structure": {"elements, in order": "Al80Ta27", "positions": [[-3.8263, 7.6795, -4.1201], [-2.8765, -2.8764, -6.3783], [-0.0434, 7.6666, -4.3091], [1.8986, 7.6774, -6.3831], [-0.0908, -1.9946, -6.3944], [-7.6756, 7.6686, -4.2605], [-5.6621, 7.7475, -6.3621], [-7.6515, -1.9245, -6.3734], [-5.7541, 9.59, 0.0115], [-3.8376, 9.6008, -2.1049], [-5.7554, -0.0059, -2.1319], [-3.8392, -0.0434, -4.3091], [-1.9946, -0.0908, -6.3944], [-3.8284, 1.8986, -6.3831], [-1.9179, 9.5879, 0.0049], [0.0056, 9.5874, -2.115], [-1.9184, 0.0056, -2.115], [0.0, 0.0001, -4.2883], [1.896, -0.028, -6.3829], [-0.028, 1.896, -6.3829], [-9.5871, 9.5871, 0.0], [-7.6719, 9.5859, -2.1285], [-9.59, -0.0007, -2.1346], [-7.6726, -0.0059, -4.2739], [-5.6669, -0.086, -6.3782], [-7.6479, 1.895, -6.3783], [-1.9137, 5.7963, -8.4474], [0.0025, 5.7588, -10.6246], [-1.9153, -3.8479, -10.6516], [-5.7517, 1.9158, -0.0114], [-3.8372, 1.9096, -2.1335], [-5.7537, 3.8332, -2.1338], [-3.8372, 3.8302, -4.2605], [-1.9245, 3.8543, -6.3734], [-3.7583, 5.8437, -6.3621], [1.9197, 5.7588, -8.4826], [3.8371, 5.7536, -10.6219], [1.919, -3.833, -10.628], [-1.9187, 1.9187, 0.0], [-0.0007, 1.9158, -2.1346], [-1.9199, 3.8339, -2.1285], [-0.0059, 3.8332, -4.2739], [1.895, 3.8579, -6.3782], [-0.086, 5.8389, -6.3783], [-5.7529, 5.7528, -8.4682], [-3.8345, 5.7473, -10.6415], [-5.7584, -3.8345, -10.6415], [-9.5879, 1.9179, -0.0049], [-7.6714, 1.9157, -2.1388], [-9.59, 3.8344, -2.1388], [-7.6692, 3.8366, -4.2796], [-5.7249, 3.857, -6.3736], [-7.6488, 5.7809, -6.3736], [-1.9266, -1.9266, -8.6364], [0.0114, -1.9195, -10.6462], [-1.9195, 0.0115, -10.6462], [-5.7529, 5.7529, 0.0], [-3.8334, 5.7414, -2.1103], [-5.7643, 7.6724, -2.1103], [1.9227, -1.9157, -8.496], [3.8433, -1.9157, -10.623], [1.9197, 0.0008, -10.6227], [-1.9158, 5.7517, 0.0115], [-0.006, 5.7504, -2.1319], [-1.905, 7.6682, -2.1049], [-5.7095, -1.9137, -8.4474], [-3.8479, -1.9153, -10.6517], [-5.7469, 0.0025, -10.6246], [-9.59, 5.7541, -0.0114], [-7.6726, 5.7521, -2.1338], [-9.5962, 7.6686, -2.1335], [-1.9157, 1.9227, -8.496], [0.0008, 1.9197, -10.6227], [-1.9157, 3.8433, -10.623], [1.9163, 1.9163, -8.4769], [3.8371, 1.9185, -10.6177], [1.9185, 3.8372, -10.6177], [-5.747, 1.9197, -8.4826], [-3.833, 1.919, -10.628], [-5.7522, 3.8371, -10.6219], [-3.8587, -3.8587, -8.5936], [0.0219, -3.8244, -8.5448], [3.8475, -3.8272, -8.5022], [-5.7748, -1.9285, -4.2117], [-3.8244, 0.0219, -8.5448], [-1.8942, -1.8942, -4.1629], [-0.0051, -0.0051, -8.5117], [1.9054, -1.9256, -4.2543], [3.8415, -0.004, -8.5038], [-7.6711, -0.0011, -0.0092], [-5.7489, 1.9114, -4.2527], [-3.8273, 3.8475, -8.5022], [-3.8347, 0.0011, 0.0092], [-1.9256, 1.9054, -4.2543], [-0.004, 3.8415, -8.5038], [0.0, 0.0, 0.0], [1.9146, 1.9146, -4.2598], [3.8383, 3.8383, -8.4967], [-7.6689, 3.8369, -0.0195], [-5.7478, 5.758, -4.2448], [-3.8349, 3.8349, 0.0], [-1.9285, 5.731, -4.2117], [-0.0011, 3.8347, -0.0092], [1.9114, 5.7569, -4.2527], [-7.6709, 7.6709, 0.0], [-3.8369, 7.6689, 0.0196], [0.0011, 7.6711, 0.0092]]}}}, "along c": {"the hops in one period of r²SCAN's route, each in some orientation and sense": [2, 2], "limiting hop": {"r²SCAN": 2, "PBEsol": 2, "RPBE": 2}, "migration barrier, eV": {"r²SCAN": 1.37, "PBEsol": 1.26, "RPBE": 1.21, "spread": "0.16 eV, or 12% of their mean size"}, "activation energy, with its formation, eV": {"r²SCAN": 3.05, "PBEsol": 2.86, "RPBE": 2.56, "spread": "0.50 eV, or 18% of their mean size"}, "r²SCAN migration volume": 3.2, "rates": {"r²SCAN unstable mode, i THz": 4.7, "r²SCAN Vineyard prefactor from form 1, in the fixed cell, THz": 8.2, "prefactor with thermal expansion, as used, THz": 21.0, "log10 of the passages over one such saddle each way, per second, over the number of defects in the lowest form": {"100 °C": {"r²SCAN": -5.2, "PBEsol": -3.7, "RPBE": -3.1, "spread": 2.1}, "300 °C": {"r²SCAN": 1.2, "PBEsol": 2.2, "RPBE": 2.6, "spread": 1.4}, "400 °C": {"r²SCAN": 3.0, "PBEsol": 3.9, "RPBE": 4.2, "spread": 1.2}}}, "log10 of the defect's own diffusion coefficient at 300 °C, in cm²/s": {"r²SCAN": -13.2, "PBEsol": -12.2, "RPBE": -11.8}, "limiting saddle, in r²SCAN": {"moving atoms": [{"element": "Al", "off the straight line": 0.24, "neighbours": {"Al": "2 at 2.44, 1 at 2.79", "Ta": "2 at 2.63, 1 at 3.12"}}], "structure": {"elements, in order": "Al80Ta27", "positions": [[-3.0767, 7.6705, -5.4421], [-3.8656, -1.737, -6.4132], [-0.0799, 7.6705, -4.3232], [1.9018, 7.6705, -6.3776], [-0.0803, -2.0021, -6.3694], [-7.6338, 7.6705, -4.2577], [-5.7158, 7.6706, -6.3439], [-7.6594, -1.9285, -6.3709], [-5.7453, 9.5863, -0.0233], [-3.8249, 9.5712, -2.1672], [-5.7505, -0.0047, -2.1284], [-3.8394, 0.011, -4.2199], [-1.8789, 0.0199, -6.3657], [-3.8275, 1.9176, -6.3741], [-1.9144, 9.5853, -0.0251], [0.002, 9.5777, -2.1228], [-1.9111, 0.0089, -2.1135], [0.0214, 0.0079, -4.2565], [1.8948, -0.0402, -6.3766], [0.0265, 1.9177, -6.3818], [-9.5801, 9.5864, -0.0037], [-7.6589, 9.5757, -2.1356], [-9.5813, -0.007, -2.1229], [-7.6672, -0.0156, -4.2494], [-5.7901, 0.0353, -6.3732], [-7.7114, 1.9176, -6.3779], [-1.9136, 5.803, -8.4033], [-0.0028, 5.7582, -10.6239], [-1.9167, -3.8352, -10.6022], [-5.7528, 1.9176, 0.0088], [-3.8347, 1.9176, -2.1135], [-5.7505, 3.84, -2.1284], [-3.8394, 3.8243, -4.2199], [-1.879, 3.8154, -6.3657], [-3.8657, 5.5723, -6.4132], [1.9217, 5.7523, -8.4932], [3.8369, 5.7524, -10.6292], [1.9181, -3.8353, -10.6268], [-1.9111, 1.9176, 0.0083], [0.0136, 1.9176, -2.1187], [-1.9111, 3.8264, -2.1135], [0.0214, 3.8274, -4.2565], [1.8948, 3.8755, -6.3766], [-0.0803, 5.8374, -6.3694], [-5.7545, 5.7447, -8.5096], [-3.823, 5.7557, -10.6156], [-5.7423, -3.8352, -10.6173], [-9.5783, 1.9176, 0.0122], [-7.6681, 1.9176, -2.1234], [-9.5813, 3.8422, -2.1229], [-7.6672, 3.8509, -4.2494], [-5.7901, 3.8, -6.3732], [-7.6594, 5.7638, -6.3709], [-1.9136, -1.9677, -8.4033], [-0.0027, -1.9229, -10.6239], [-1.9068, -0.0098, -10.6282], [-5.7453, 5.7548, -0.0233], [-3.8249, 5.7699, -2.1672], [-5.7085, 7.6705, -2.1804], [1.9217, -1.917, -8.4933], [3.8368, -1.9171, -10.6292], [1.9168, -0.0024, -10.6351], [-1.9144, 5.7557, -0.0251], [0.002, 5.7633, -2.1228], [-1.939, 7.6705, -2.1699], [-5.7545, -1.9094, -8.5096], [-3.823, -1.9205, -10.6156], [-5.7514, 0.0001, -10.6346], [-9.5801, 5.7547, -0.0037], [-7.6589, 5.7654, -2.1356], [-9.5902, 7.6705, -2.1365], [-1.9052, 1.9176, -8.5032], [0.0001, 1.9177, -10.6382], [-1.9068, 3.8451, -10.6282], [1.9115, 1.9176, -8.5078], [3.8336, 1.9177, -10.6373], [1.9168, 3.8377, -10.6351], [-5.7554, 1.9176, -8.51], [-3.823, 1.9176, -10.6373], [-5.7514, 3.8352, -10.6346], [-3.8557, -3.8352, -8.4681], [0.0399, -3.8352, -8.543], [3.8425, -3.8353, -8.4978], [-5.7351, -1.9074, -4.2648], [-3.8262, 0.0125, -8.5156], [-1.8979, -1.8343, -4.2057], [0.0001, -0.0032, -8.5101], [1.9144, -1.9344, -4.2472], [3.8313, 0.0035, -8.5058], [-7.6674, -0.0015, 0.0004], [-5.7619, 1.9176, -4.2494], [-3.8262, 3.8227, -8.5156], [-3.831, 0.0019, 0.0024], [-1.9058, 1.9176, -4.2448], [0.0001, 3.8385, -8.5101], [0.0096, 0.0015, 0.0099], [1.9295, 1.9176, -4.2494], [3.8313, 3.8318, -8.5058], [-7.6674, 3.8368, 0.0004], [-5.7351, 5.7427, -4.2648], [-3.831, 3.8334, 0.0024], [-1.8979, 5.6695, -4.2057], [0.0096, 3.8337, 0.0099], [1.9144, 5.7697, -4.2472], [-7.663, 7.6705, -0.005], [-3.8305, 7.6705, -0.0109], [0.007, 7.6705, 0.0064]]}}}}, "for reference, copper's vacancy, calculated alike": {"migration barrier, eV": {"r²SCAN": 0.81, "PBEsol": 0.82, "RPBE": 0.69}, "activation energy, with its formation, eV": {"r²SCAN": 1.96, "PBEsol": 2.07, "RPBE": 1.68}}, "run_times": ["r²SCAN relaxation of the crystal, and its stresses in each functional, in our DFT code (4 atoms): 84 s on 16 vCPUs (AMD EPYC).", "r²SCAN relaxation in our DFT code, 3 runs (107 to 108 atoms): 21 to 51 s each on 16 vCPUs (AMD EPYC).", "r²SCAN single point, with a search for lower electronic states, in our DFT code (108 atoms): 324 s on 16 vCPUs (AMD EPYC).", "PBEsol single point, with a search for lower electronic states, in our DFT code (108 atoms): 162 s on 16 vCPUs (AMD EPYC).", "RPBE single point, with a search for lower electronic states, in our DFT code, 2 runs (107 to 108 atoms): 166 to 201 s each on 16 vCPUs (AMD EPYC).", "r²SCAN vibrations in our DFT code, 5 runs (107 to 108 atoms): 13 to 292 s each on one H200.", "search for forms and paths on a learned potential (107 atoms): 320 s on 16 vCPUs (AMD EPYC).", "r²SCAN single points on proposed structures in our DFT code (107 atoms): 205 s on 16 vCPUs (AMD EPYC).", "r²SCAN climbing-image elastic band in our DFT code, 2 runs (107 atoms): 17 to 20 s each on one H200.", "r²SCAN single point, with a search for lower electronic states, in our DFT code, 4 runs (107 atoms): 16 to 24 s each on one H200.", "PBEsol single point, with a search for lower electronic states, in our DFT code, 4 runs (107 atoms): 12 to 16 s each on one H200.", "RPBE single point, with a search for lower electronic states, in our DFT code, 3 runs (107 atoms): 12 to 23 s each on one H200."]}